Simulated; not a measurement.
{"film": "amorphous In–Ga oxide (In:Ga = 1:2)", "defect": "one H in an oxygen vacancy", "series": "Single H atoms in oxygen vacancies in amorphous In–Ga oxide (In:Ga = 1:2), from site to site", "method": "Plane-wave PAW DFT in our DFT code, at the one k-point (¼, ¼, ¼) and at the film's own fixed lattice. r²SCAN found the structures, with the middle of a smooth cutoff at 330 eV in the searches and then at 540 eV. HSE06, DD-PBE0 and HISS are single points at those structures, at 510 eV. DD-PBE0 has 1/ε∞ = 0.284 of exact exchange, by the film's calculated ε∞, and HISS is a double range-separated hybrid. An even number of electrons was relaxed without spin, and then tested for a lower magnetic state in r²SCAN, but in the hybrids only at saddles with a narrow gap. \"HSE06, relaxed\" is no single point, but has each structure converged again in HSE06. At each charge DFT relaxed starting structures about the site, and for a full shell that stayed there a learned potential proposed more. The lowest form at the site was taken, which needn't be the lowest in the cell. Where hops were searched, it then settled, step by step, into any lower minimum that it reaches with its electrons kept, either over less than 0.2 eV or, if that minimum is no hop away, by a way no higher than its lowest hop. Values are for the settled form unless they say otherwise. Only forms with the H on metal were searched, and a hydroxyl beside trapped electrons may lie lower. Further electrons count as the defect's if a metal within 4.2 Å of the H has a good share of them, so their trap may be a new bond beside it. Some starts at −1 moved metals or an O by 1 to 3 Å to make room for one, and how fast such a form arises is unknown. The learned potential followed up only the first round of those starts, and only where that gave a new or lower form. A hop moves an O or H by over 1.5 Å to another site, or changes what an H is bonded to. It keeps any trapped electrons at every minimum and saddle on its way, and in r²SCAN has a barrier back of at least 0.15 eV. Its barrier is r²SCAN's highest saddle over the start, with no zero-point energy or correction for images. Where it has several, those within 0.1 eV of that one were tested too, and some lower ones, as where its prefactor is large. Its rate adds the waiting time over any of them that lengthens the wait by a quarter or more in some method. An untested one may still be the slowest. A rate is along that one way, and counts no time in any minimum but the start. A hop's end may fall further. A single hop may be undone, so these aren't the activation energies of diffusion. Climbing-image nudged elastic bands (NEBs) ran towards the likeliest neighbouring minima. A saddle was sought at each hump, and any that converged was relaxed down both sides, until saddles, or NEBs with no hump, joined the two ends, or a few rounds had run. The lowest hops found are given, with each sort of end in turn. Rates are from harmonic transition-state theory with quantum modes and no thermal expansion, times Skodje and Truhlar's tunnelling factor for a parabolic barrier. A prefactor is one saddle's rate divided by exp(−barrier/kT), so it includes the zero-point energy, which the barrier leaves out. Every method's rate has r²SCAN's prefactor, in which any other mode within 15 cm⁻¹ of zero counts as 15. The modes are the whole cell's, at the lower cutoff. Structures and charges are r²SCAN's. In, Ga and Zn count as bonded to O within 2.65, 2.35 and 2.5 Å, and to H within 2.45, 2.2 and 2.25. A bond to O is broken or made if it passes that by 0.15 Å on both sides. Coordinates are in Å from the O, the vacant site, the H or the middle of two H.", "film's_making": "The film is modelled by 8 cubic, periodic and stoichiometric cells of 180 atoms, with no surface and no hydrogen of their own. A learned potential cooled each from a melt, at 10 K/ps from 1,900 to 700 K, at no pressure. r²SCAN relaxed the cells to zero pressure, though a cube keeps a shear stress of about 1 GPa, and aged them: it put a vacancy (neutral, and +2) or a proton at each O, or a hydride beside each metal atom, relaxed, undid that and relaxed again, and kept any form that was over 0.04 eV lower with no O–O or metal–metal bond. A wider search can still find lower ones. A sputtered or ALD film isn't made so, and its structure may differ.", "known_errors": "At 34 sites r²SCAN's search was repeated with twice the effort and another seed. Of their 50 lowest barriers, 37 stayed within 0.05 eV. The rest moved by a median of 24%, and three several-fold, mostly as the defect began in another form. At the full cutoff and with opposite finite differences, 12 hops' r²SCAN prefactors moved by 0.08 of a decade (root mean square; 20%), but the harmonic approximation itself wasn't tested. Converged again in cells eight times as large, in r²SCAN at the lower cutoff, 61 barriers moved by 0.10 eV (root mean square; 12% of their mean), and most where the defect rearranges the film widely. Nine more had saddles whose filled level lay over r²SCAN's conduction edge or within 0.3 eV of it, and at least four of those ionised. Even with their electrons kept at the defect, the nine fell by 25% on average (17% in HSE06 at those structures), and two by over 75%. At the same structures, 31 r²SCAN barriers differed in VASP by 0.05 eV (root mean square; 6%). Against the RPA at the same structures, 36 barriers of defects with H were on average 12% lower in r²SCAN, and 7 to 8% in HSE06 and DD-PBE0, while HISS's scattered by 12%. For 24 of bare vacancies, the root mean square difference was 5% in HSE06 and DD-PBE0, 10% in r²SCAN and 14% in HISS.", "lab_check": "We found no measured barrier or rate that is known to be this defect's, so these values are unchecked. Models of films' anneals and transistors' drift that were built on like calculations have missed their tests against measurements.", "cell": {"atoms": "In24 Ga48 O108", "side_Å": 13.1, "film's_density_g/cm³": 5.82}, "site": "cell 4, site 120 (Ga3), an O that was chosen at random, apart from its cell's others", "charges": [{"charge": "+1", "start": {"vacant_O_site_in_the_perfect_film,_which_isn't_the_chosen_one": {"its_metals_(and_how_many_O_each_has)": "Ga at 1.83 Å (4 O), Ga at 1.96 Å (6 O), Ga at 1.99 Å (5 O), In at 2.60 Å (5 O)", "Bader_charge_e": -1.33, "electron's_potential_energy_over_the_mean_at_O_eV": 0.28}, "hydrogen_is": "H on metal", "hydrogen": [{"nearest_O_Å": 2.104, "its_metals": "Ga at 1.51 Å (3 O)", "Bader_charge_e": -0.33}]}, "search": "97 relaxations at neighbouring places, 41 NEBs and 49 saddles", "ionising": "It can give electrons to the conduction band, as it becomes a hydroxyl. In r²SCAN the lowest such way found has its top 0.76 eV over the start. That is only an upper bound, and has no rate, since the band lies well over its true edge at this k-point.", "hops": [{"hop": "the O about the H rearrange", "saddles_on_the_way": 2, "at_the_highest": "a rearrangement on the way", "H_moves_Å": [0.92], "film's_change": {"furthest_move": "O by 1.50 Å", "move_over_0.5_Å": "6 O", "bonds_broken": "1 In–O and 2 Ga–O", "bonds_made": "2 In–O and 2 Ga–O"}, "saddle": {"its_unstable_mode_moves_most": "O", "hydrogen": [{"nearest_O_Å": 2.436, "its_metals": "Ga at 1.73 Å (4 O), Ga at 1.78 Å (3 O)", "Bader_charge_e": -0.46}], "moving_O's_metals": "Ga at 1.81 Å (4 O), Ga at 1.83 Å (4 O)", "atoms_within_3.5_Å_of_the_moving_O_xyz": "O 0.00 0.00 0.00; Ga 0.80 1.62 -0.16; Ga -0.89 -1.35 0.86; H -2.01 1.27 0.53; Ga -1.86 1.36 -1.24; O 0.67 -2.25 1.33; O -1.60 -2.08 -0.76; O -0.27 2.12 -1.71; Ga 2.22 -1.16 1.38; O 2.45 1.37 -0.83; In 2.28 -0.46 -1.89; O 0.10 2.92 0.90; O 0.55 -0.88 -2.94; O -0.60 0.01 3.06; Ga -0.63 -2.14 -2.40; O 2.21 0.28 2.45; O 3.04 -1.43 -0.22; Ga -1.78 2.21 1.97; O -2.85 0.01 -2.03", "imaginary_wavenumber_cm⁻¹": 138}, "end": {"hydrogen_is": "H on metal", "hydrogen": [{"nearest_O_Å": 2.646, "its_metals": "Ga at 1.72 Å (3 O), Ga at 1.88 Å (4 O)", "Bader_charge_e": -0.48}]}, "end_over_the_start_eV": {"r²SCAN": 0.14, "HSE06": 0.16, "DD-PBE0": 0.17, "HISS": 0.23, "HSE06, relaxed": 0.15}, "barrier_eV": {"r²SCAN": 0.41, "HSE06": 0.42, "DD-PBE0": 0.43, "HISS": 0.48, "HSE06, relaxed": 0.42}, "barrier's_range_across_methods": {"eV": 0.07, "percent_of_their_mean": 17}, "zero-point_change_eV": -0.04, "rates": {"100 °C": {"prefactor_THz": 49.0, "log10_of_the_rate_per_second": {"r²SCAN": 8.2, "HSE06": 8.0, "DD-PBE0": 7.8, "HISS": 7.2, "HSE06, relaxed": 8.0}, "range_in_decades": 1.0, "H's_rate_over_D's": 1.3}, "250 °C": {"prefactor_THz": 37.0, "log10_of_the_rate_per_second": {"r²SCAN": 9.6, "HSE06": 9.5, "DD-PBE0": 9.4, "HISS": 8.9, "HSE06, relaxed": 9.5}, "range_in_decades": 0.7, "H's_rate_over_D's": 1.2}, "400 °C": {"prefactor_THz": 32.0, "log10_of_the_rate_per_second": {"r²SCAN": 10.4, "HSE06": 10.4, "DD-PBE0": 10.3, "HISS": 9.9, "HSE06, relaxed": 10.3}, "range_in_decades": 0.5, "H's_rate_over_D's": 1.1}}}, {"hop": "H moves among the metals", "saddles_on_the_way": 2, "at_the_highest": "a rearrangement on the way", "H_moves_Å": [4.62], "film's_change": {"furthest_move": "O by 1.03 Å", "move_over_0.5_Å": "10 O, 2 Ga and 1 In", "bonds_broken": "5 Ga–O", "bonds_made": "2 In–O and 5 Ga–O"}, "saddle": {"its_unstable_mode_moves_most": "O", "hydrogen": [{"nearest_O_Å": 2.177, "its_metals": "Ga at 1.72 Å (4 O), Ga at 1.79 Å (4 O)", "Bader_charge_e": -0.47}], "moving_O's_metals": "Ga at 1.86 Å (5 O), Ga at 1.87 Å (4 O), Ga at 2.10 Å (4 O)", "atoms_within_3.5_Å_of_the_moving_O_xyz": "O 0.00 0.00 0.00; Ga -0.02 -1.78 0.54; Ga 1.46 1.04 -0.54; Ga -1.09 0.87 -1.58; H -1.79 1.23 -0.05; Ga -0.87 1.76 1.39; O 0.60 1.44 -2.18; O 0.95 2.52 0.37; O 0.36 -0.83 2.60; O -0.61 -2.46 -1.20; O 1.72 -2.46 0.54; O 3.01 0.20 -0.59; O -2.08 -0.42 -2.45; O -1.39 -2.52 1.58", "imaginary_wavenumber_cm⁻¹": 114}, "end": {"hydrogen_is": "H on metal", "hydrogen": [{"nearest_O_Å": 2.565, "its_metals": "Ga at 1.58 Å (4 O)", "Bader_charge_e": -0.42}]}, "end_over_the_start_eV": {"r²SCAN": -0.75, "HSE06": -0.71, "DD-PBE0": -0.69, "HISS": -0.62, "HSE06, relaxed": -0.7}, "barrier_eV": {"r²SCAN": 0.53, "HSE06": 0.52, "DD-PBE0": 0.55, "HISS": 0.7, "HSE06, relaxed": 0.53}, "barrier's_range_across_methods": {"eV": 0.18, "percent_of_their_mean": 31}, "zero-point_change_eV": -0.05, "other_saddles_that_slow_it": [{"over_r²SCAN's_highest_eV": {"r²SCAN": -0.1, "HSE06": -0.1, "DD-PBE0": -0.14, "HISS": -0.34}, "imaginary_wavenumber_cm⁻¹": 138, "zero-point_change_eV": 0.0, "prefactor_THz": {"100 °C": 8.6, "250 °C": 9.8, "400 °C": 10.0}}], "rates": {"100 °C": {"prefactor_THz": 28.0, "log10_of_the_rate_per_second": {"r²SCAN": 6.2, "HSE06": 6.4, "DD-PBE0": 6.0, "HISS": 4.0, "HSE06, relaxed": 6.3}, "range_in_decades": 2.3, "H's_rate_over_D's": 1.1}, "250 °C": {"prefactor_THz": 21.0, "log10_of_the_rate_per_second": {"r²SCAN": 8.1, "HSE06": 8.2, "DD-PBE0": 8.0, "HISS": 6.6, "HSE06, relaxed": 8.1}, "range_in_decades": 1.6, "H's_rate_over_D's": 1.1}, "400 °C": {"prefactor_THz": 18.0, "log10_of_the_rate_per_second": {"r²SCAN": 9.2, "HSE06": 9.3, "DD-PBE0": 9.1, "HISS": 8.1, "HSE06, relaxed": 9.2}, "range_in_decades": 1.2, "H's_rate_over_D's": 1.1}}, "notes": ["Its rates, and H's over D's (in r²SCAN), count the other saddle given too, while the barrier and the prefactor beside them are those of r²SCAN's highest alone. A height over it is from single points at both saddles, as the search left them, with spin tested only at a narrow gap. Relaxed HSE06 takes HSE06's."]}, {"hop": "H moves among the metals", "saddles_on_the_way": 2, "H_moves_Å": [3.88], "film's_change": {"furthest_move": "O by 1.13 Å", "move_over_0.5_Å": "6 O", "bonds_broken": "2 In–O and 1 Ga–O", "bonds_made": "3 In–O and 3 Ga–O"}, "saddle": {"its_unstable_mode_moves_most": "H", "hydrogen": [{"nearest_O_Å": 2.317, "its_metals": "Ga at 1.79 Å (3 O), In at 1.99 Å (6 O)", "Bader_charge_e": -0.46}], "atoms_within_3.5_Å_of_the_moving_H_xyz": "H 0.00 0.00 0.00; Ga -0.45 -1.50 -0.87; In -1.48 1.32 -0.11; O -1.86 -0.42 -1.32; O 1.35 -1.45 -1.33; O 1.94 -0.06 1.41; O -1.32 0.30 2.01; Ga 1.95 -1.56 0.46; O 0.30 -2.34 1.19; O 0.76 2.44 -0.87; In 2.28 1.74 0.43; Ga -0.21 -1.16 2.66; O -1.18 3.01 1.10; O 1.33 2.28 2.26", "imaginary_wavenumber_cm⁻¹": 73}, "end": {"hydrogen_is": "H on metal", "hydrogen": [{"nearest_O_Å": 2.434, "its_metals": "In at 1.88 Å (6 O), In at 1.93 Å (5 O)", "Bader_charge_e": -0.46}]}, "end_over_the_start_eV": {"r²SCAN": 0.07, "HSE06": 0.07, "DD-PBE0": 0.09, "HISS": 0.2, "HSE06, relaxed": 0.05}, "barrier_eV": {"r²SCAN": 0.82, "HSE06": 0.8, "DD-PBE0": 0.83, "HISS": 0.96, "HSE06, relaxed": 0.81}, "barrier's_range_across_methods": {"eV": 0.16, "percent_of_their_mean": 19}, "zero-point_change_eV": -0.07, "rates": {"100 °C": {"prefactor_THz": 140.0, "log10_of_the_rate_per_second": {"r²SCAN": 3.0, "HSE06": 3.3, "DD-PBE0": 3.0, "HISS": 1.2, "HSE06, relaxed": 3.2}, "range_in_decades": 2.2, "H's_rate_over_D's": 1.3}, "250 °C": {"prefactor_THz": 94.0, "log10_of_the_rate_per_second": {"r²SCAN": 6.0, "HSE06": 6.2, "DD-PBE0": 6.0, "HISS": 4.7, "HSE06, relaxed": 6.2}, "range_in_decades": 1.5, "H's_rate_over_D's": 1.2}, "400 °C": {"prefactor_THz": 76.0, "log10_of_the_rate_per_second": {"r²SCAN": 7.7, "HSE06": 7.9, "DD-PBE0": 7.7, "HISS": 6.7, "HSE06, relaxed": 7.8}, "range_in_decades": 1.2, "H's_rate_over_D's": 1.2}}}]}], "note_on_the_runs": "A run of rough relaxations has up to four, with the time of all and the steps of the longest.", "run_times": ["rough r²SCAN relaxations of a search, in our DFT code, 18 runs (180 atoms): 273 to 533 s each on 8 vCPUs (AMD EPYC).", "rough r²SCAN bands, with their saddles and descents, in our DFT code, 41 runs (180 atoms): 83 to 2,374 s each on 8 vCPUs (AMD EPYC, Intel Xeon).", "rough r²SCAN relaxations of a search, in our DFT code, 9 runs (180 atoms): 671 to 1,755 s each on 4 vCPUs (AMD EPYC, Intel Xeon).", "r²SCAN saddle search and single point, in our DFT code, 4 runs (180 atoms): 210 to 262 s each on 8 vCPUs (AMD EPYC).", "single points in HSE06, DD-PBE0, HISS, with the search for lower states, in our DFT code, 6 runs (180 atoms): 730 to 2,986 s each on 16 vCPUs (AMD EPYC, Intel Xeon).", "HSE06 saddle search and single point, in our DFT code, 3 runs (180 atoms): 2,087 to 2,961 s each on 16 vCPUs (Intel Xeon).", "r²SCAN relaxation and single point, in our DFT code, 3 runs (180 atoms): 302 to 450 s each on 8 vCPUs (Intel Xeon).", "HSE06 relaxation and single point, in our DFT code, 3 runs (180 atoms): 435 to 1,660 s each on 16 vCPUs (AMD EPYC, Intel Xeon).", "the whole cell's rough r²SCAN force constants, by finite differences, in our DFT code, 4 runs (180 atoms): 209 to 261 s each on one H100.", "the whole cell's rough r²SCAN force constants, by finite differences, in our DFT code (180 atoms): 24,403 s on 4 vCPUs (Intel Xeon).", "single points in r²SCAN, HSE06, DD-PBE0, HISS, with the search for lower states, in our DFT code, 2 runs (180 atoms): 52 to 54 s each on one H100."]}